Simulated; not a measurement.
{"formula": "ZrNiGe", "space_group": "F-43m", "property": "Bader charges", "method": {"name": "r²SCAN, with Bader's analysis of the density", "program": "our DFT code", "known_error": "In our tests on over 100 crystals, our DFT code's and VASP's mean charges of an element differed by 0.01 e in the median, and by about 0.3 e at most, in perchlorates, where our DFT code's match a calculation with all the electrons."}, "notes": ["A Bader charge is not an oxidation state: in a salt it's usually smaller, and in an alloy it also counts how the atoms share the space.", "Our own script averages the atoms' charges, and gives any maximum of the density on a bond between two like atoms of a non-metal or metalloid to those atoms.", "The remaining notes are on the crystal's structure and ground state.", "In an intermetallic compound, boride, carbide or silicide of a transition metal, the gap in r²SCAN can be too wide as well as too narrow."], "values": {"mean_charges_e": {"Zr": 1.63, "Ni": -0.93, "Ge": -0.7}, "mean_basin_volumes_Å3": {"Zr": 14.0, "Ni": 15.4, "Ge": 20.8}}, "structure": {"cell": {"a": 5.856}, "sites": [["Zr", "4a", 0, 0, 0], ["Ni", "4c", 0.25, 0.25, 0.25], ["Ge", "4b", 0.5, 0.5, 0.5]], "relaxed_in": "r²SCAN", "starting_structure": "a guess, made by putting other elements into another crystal's structure, and relaxing or resizing it with learned potentials"}, "ground_state": {"method": "r²SCAN", "program": "our DFT code", "energy_above_hull_meV_per_atom": 0, "magnetic_order": "none"}, "run_times": {"this_property": ["Our DFT code, r²SCAN single point with Bader charges (3 atoms, 9×9×9 k-mesh): 9 s on 4 vCPUs (AMD EPYC)."]}}